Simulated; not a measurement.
{"series": "On amorphous Al₂O₃ with 7.2 F per nm², one Al atom takes one NH₃ after another", "what_changes": "their number", "about": "These values are gathered from the members' own records, and the series may have further members that aren't given here. A pair of members is compared in the methods that have both. The methods disagree on it if two put it in opposite orders, each by more than any stated margin, and it's otherwise too close to tell if one is within that margin. Signs are counted likewise. A percentage is null where the mean size is within the margin. Agreement between methods doesn't show that they're right.", "quantities": [{"quantity": "the energy to take up the last ligand, in eV", "methods_and_checks": ["A model of a step in thermal atomic layer etching. Materials and reagents are varied systematically, so this pair needn't be a known or workable etch. Each value is the energy of its equation's right side less the left, so a large positive one is a very unfavourable step. What isn't in square brackets is a gas. Each gas is the one written molecule, though some would condense or form dimers, as those of Al and Ga do strongly. Plane-wave PAW DFT, with no zero-point terms. Learned potentials proposed the structures, r²SCAN+rVV10 converged them, and any other method is a single point on those. RPBE has no dispersion term, so can put a state that dispersion binds, as it does a large adsorbed molecule, far too high. This sort of step hasn't been checked against measurements on surfaces. With two or more ligands on the atom, one search alone can miss a far lower form. "], "members": [{"member": "1", "note": "[surface] + NH₃ → [Al with 1 NH₃]. With 1 NH₃, 1 of the surface's own F has gone to a new site, and that state's energy includes this, on which the methods can differ much. The whole face can rebuild to a lower form. Its own record lists a doubt.", "r²SCAN+rVV10": -1.64, "HSE06-D3(BJ)": -1.61, "rev-vdW-DF2": -1.49, "RPBE": -1.04, "ωB97M-V": -1.62}, {"member": "2", "note": "[Al with 1 NH₃] + NH₃ → [Al with 2 NH₃]. With 1 NH₃, 1 of the surface's own F has gone to a new site, and that state's energy includes this, on which the methods can differ much. With 2 NH₃, 1 of the surface's own F has gone to a new site, and that state's energy includes this, on which the methods can differ much. By a learned potential, the surface with 2 NH₃ on its Al atom is metastable by about 0.2 eV. The whole face can rebuild to a lower form. Its own record lists a doubt.", "r²SCAN+rVV10": -0.92, "HSE06-D3(BJ)": -0.85, "rev-vdW-DF2": -0.9, "RPBE": -0.66, "ωB97M-V": -0.86}], "agreement": {"margin": 0.03, "all methods but RPBE": {"on_each_member's_sign": {"agree": 2, "disagree": 0}, "on_each_pair's_order": {"agree": 1, "disagree": 0}}, "all methods": {"on_each_member's_sign": {"agree": 2, "disagree": 0}, "on_each_pair's_order": {"agree": 1, "disagree": 0}}, "HSE06-D3(BJ) against r²SCAN+rVV10": {"on_each_member's_sign": {"agree": 2, "disagree": 0}, "on_each_pair's_order": {"agree": 1, "disagree": 0}, "mean_difference": 0.05, "mean_absolute_difference_as_percent_of_the_mean_size": 3.9, "mean_absolute_difference_in_changes_between_members_as_percent_of_their_mean_size": 5.6}, "rev-vdW-DF2 against r²SCAN+rVV10": {"on_each_member's_sign": {"agree": 2, "disagree": 0}, "on_each_pair's_order": {"agree": 1, "disagree": 0}, "mean_difference": 0.085, "mean_absolute_difference_as_percent_of_the_mean_size": 6.6, "mean_absolute_difference_in_changes_between_members_as_percent_of_their_mean_size": 18.1}, "ωB97M-V against r²SCAN+rVV10": {"on_each_member's_sign": {"agree": 2, "disagree": 0}, "on_each_pair's_order": {"agree": 1, "disagree": 0}, "mean_difference": 0.04, "mean_absolute_difference_as_percent_of_the_mean_size": 3.1, "mean_absolute_difference_in_changes_between_members_as_percent_of_their_mean_size": 5.6}, "RPBE against r²SCAN+rVV10": {"on_each_member's_sign": {"agree": 2, "disagree": 0}, "on_each_pair's_order": {"agree": 1, "disagree": 0}, "mean_difference": 0.43, "mean_absolute_difference_as_percent_of_the_mean_size": 33.6, "mean_absolute_difference_in_changes_between_members_as_percent_of_their_mean_size": 47.2}}}, {"quantity": "the energy for the atom to leave with its ligands, in eV", "methods_and_checks": ["A model of a step in thermal atomic layer etching. Materials and reagents are varied systematically, so this pair needn't be a known or workable etch. Each value is the energy of its equation's right side less the left, so a large positive one is a very unfavourable step. What isn't in square brackets is a gas. Each gas is the one written molecule, though some would condense or form dimers, as those of Al and Ga do strongly. Plane-wave PAW DFT, with no zero-point terms. Learned potentials proposed the structures, r²SCAN+rVV10 converged them, and any other method is a single point on those. RPBE has no dispersion term, so can put a state that dispersion binds, as it does a large adsorbed molecule, far too high. This sort of step hasn't been checked against measurements on surfaces. With two or more ligands on the atom, one search alone can miss a far lower form. "], "members": [{"member": "1", "note": "[Al with 1 NH₃] → [vacancy] + AlF₃(NH₃). With 1 NH₃, 1 of the surface's own F has gone to a new site, and that state's energy includes this, on which the methods can differ much. The whole face can rebuild to a lower form. Its own record lists a doubt.", "r²SCAN+rVV10": 3.09, "HSE06-D3(BJ)": 3.01, "rev-vdW-DF2": 2.55, "RPBE": 1.3, "ωB97M-V": 2.98}, {"member": "2", "note": "[Al with 2 NH₃] → [vacancy] + AlF₃(NH₃)₂. With 2 NH₃, 1 of the surface's own F has gone to a new site, and that state's energy includes this, on which the methods can differ much. By a learned potential, the surface with 2 NH₃ on its Al atom is metastable by about 0.2 eV. The whole face can rebuild to a lower form. Its own record lists a doubt.", "r²SCAN+rVV10": 3.04, "HSE06-D3(BJ)": 2.96, "rev-vdW-DF2": 2.6, "RPBE": 1.34, "ωB97M-V": 2.92}], "agreement": {"margin": 0.03, "all methods but RPBE": {"on_each_member's_sign": {"agree": 2, "disagree": 0}, "on_each_pair's_order": {"agree": 0, "disagree": 1}}, "all methods": {"on_each_member's_sign": {"agree": 2, "disagree": 0}, "on_each_pair's_order": {"agree": 0, "disagree": 1}}, "HSE06-D3(BJ) against r²SCAN+rVV10": {"on_each_member's_sign": {"agree": 2, "disagree": 0}, "on_each_pair's_order": {"agree": 1, "disagree": 0}, "mean_difference": -0.08, "mean_absolute_difference_as_percent_of_the_mean_size": 2.6, "mean_absolute_difference_in_changes_between_members_as_percent_of_their_mean_size": 0.0}, "rev-vdW-DF2 against r²SCAN+rVV10": {"on_each_member's_sign": {"agree": 2, "disagree": 0}, "on_each_pair's_order": {"agree": 0, "disagree": 1}, "mean_difference": -0.49, "mean_absolute_difference_as_percent_of_the_mean_size": 16.0, "mean_absolute_difference_in_changes_between_members_as_percent_of_their_mean_size": 200.0}, "ωB97M-V against r²SCAN+rVV10": {"on_each_member's_sign": {"agree": 2, "disagree": 0}, "on_each_pair's_order": {"agree": 1, "disagree": 0}, "mean_difference": -0.115, "mean_absolute_difference_as_percent_of_the_mean_size": 3.8, "mean_absolute_difference_in_changes_between_members_as_percent_of_their_mean_size": 20.0}, "RPBE against r²SCAN+rVV10": {"on_each_member's_sign": {"agree": 2, "disagree": 0}, "on_each_pair's_order": {"agree": 0, "disagree": 1}, "mean_difference": -1.74, "mean_absolute_difference_as_percent_of_the_mean_size": 56.9, "mean_absolute_difference_in_changes_between_members_as_percent_of_their_mean_size": 180.0}}}, {"quantity": "the energy of the whole removal from this site, in eV", "methods_and_checks": ["A model of a step in thermal atomic layer etching. Materials and reagents are varied systematically, so this pair needn't be a known or workable etch. Each value is the energy of its equation's right side less the left, so a large positive one is a very unfavourable step. What isn't in square brackets is a gas. Each gas is the one written molecule, though some would condense or form dimers, as those of Al and Ga do strongly. Plane-wave PAW DFT, with no zero-point terms. Learned potentials proposed the structures, r²SCAN+rVV10 converged them, and any other method is a single point on those. RPBE has no dispersion term, so can put a state that dispersion binds, as it does a large adsorbed molecule, far too high. This sort of step hasn't been checked against measurements on surfaces. With two or more ligands on the atom, one search alone can miss a far lower form. "], "members": [{"member": "1", "note": "[surface] + NH₃ → [vacancy] + AlF₃(NH₃). The whole face can rebuild to a lower form. Its own record lists a doubt.", "r²SCAN+rVV10": 1.45, "HSE06-D3(BJ)": 1.4, "rev-vdW-DF2": 1.06, "RPBE": 0.26, "ωB97M-V": 1.36}, {"member": "2", "note": "[surface] + 2 NH₃ → [vacancy] + AlF₃(NH₃)₂. The whole face can rebuild to a lower form. Its own record lists a doubt.", "r²SCAN+rVV10": 0.48, "HSE06-D3(BJ)": 0.5, "rev-vdW-DF2": 0.21, "RPBE": -0.36, "ωB97M-V": 0.44}], "agreement": {"margin": 0.03, "all methods but RPBE": {"on_each_member's_sign": {"agree": 2, "disagree": 0}, "on_each_pair's_order": {"agree": 1, "disagree": 0}}, "all methods": {"on_each_member's_sign": {"agree": 1, "disagree": 1}, "on_each_pair's_order": {"agree": 1, "disagree": 0}}, "HSE06-D3(BJ) against r²SCAN+rVV10": {"on_each_member's_sign": {"agree": 2, "disagree": 0}, "on_each_pair's_order": {"agree": 1, "disagree": 0}, "mean_difference": -0.015, "mean_absolute_difference_as_percent_of_the_mean_size": 3.6, "mean_absolute_difference_in_changes_between_members_as_percent_of_their_mean_size": 7.2}, "rev-vdW-DF2 against r²SCAN+rVV10": {"on_each_member's_sign": {"agree": 2, "disagree": 0}, "on_each_pair's_order": {"agree": 1, "disagree": 0}, "mean_difference": -0.33, "mean_absolute_difference_as_percent_of_the_mean_size": 34.2, "mean_absolute_difference_in_changes_between_members_as_percent_of_their_mean_size": 12.4}, "ωB97M-V against r²SCAN+rVV10": {"on_each_member's_sign": {"agree": 2, "disagree": 0}, "on_each_pair's_order": {"agree": 1, "disagree": 0}, "mean_difference": -0.065, "mean_absolute_difference_as_percent_of_the_mean_size": 6.7, "mean_absolute_difference_in_changes_between_members_as_percent_of_their_mean_size": 5.2}, "RPBE against r²SCAN+rVV10": {"on_each_member's_sign": {"agree": 1, "disagree": 1}, "on_each_pair's_order": {"agree": 1, "disagree": 0}, "mean_difference": -1.01, "mean_absolute_difference_as_percent_of_the_mean_size": 105.2, "mean_absolute_difference_in_changes_between_members_as_percent_of_their_mean_size": 36.1}}}]}